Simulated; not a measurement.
{"series": "Ordered monolayers: R–NH₂ → RNH₂*; bare MgO(100); 3.79 molecules per nm²", "what_changes": "the tail", "about": "These values are gathered from the members' own records, and the series may have further members that aren't given here. A pair of members is compared in the methods that have both. The methods disagree on it if two put it in opposite orders, each by more than any stated margin, and it's otherwise too close to tell if one is within that margin. Signs are counted likewise. A percentage is null where the mean size is within the margin. Agreement between methods doesn't show that they're right.", "quantities": [{"quantity": "the energy of the equation, per molecule, in eV", "methods_and_checks": ["Plane-wave PAW DFT in VASP 6.6.1, at 0 K with no vibrations. rev-vdW-DF2 relaxed the structures, and r²SCAN+rVV10, optB88-vdW and BEEF-vdW are single points on those. These calculations missed our marks against measured monolayers, as their changes of work function are off by 69 to 87%, mostly too negative, and their energies are unchecked. A second, harder search of 55 random layers found a packing over 0.1 eV lower for 3 of them, by up to 0.3 eV (16%). It moved their changes of work function, which depend strongly on the packing, by about 0.14 eV (12%) on average, and by up to 1.6 eV."], "members": [{"member": "R = butyl", "rev-vdW-DF2": -0.9, "r²SCAN+rVV10": -1.0, "optB88-vdW": -1.09, "BEEF-vdW": -0.66}, {"member": "R = phenyl", "rev-vdW-DF2": -0.92, "r²SCAN+rVV10": -1.03, "optB88-vdW": -1.12, "BEEF-vdW": -0.68}, {"member": "R = octyl", "rev-vdW-DF2": -1.19, "r²SCAN+rVV10": -1.28, "optB88-vdW": -1.52, "BEEF-vdW": -0.92}, {"member": "R = 1H,1H,2H,2H-perfluorodecyl", "rev-vdW-DF2": -1.28, "r²SCAN+rVV10": -1.53, "optB88-vdW": -1.86, "BEEF-vdW": -1.39}, {"member": "R = dodecyl", "rev-vdW-DF2": -1.56, "r²SCAN+rVV10": -1.67, "optB88-vdW": -2.04, "BEEF-vdW": -1.16}, {"member": "R = octadecyl", "rev-vdW-DF2": -2.08, "r²SCAN+rVV10": -2.21, "optB88-vdW": -2.77, "BEEF-vdW": -1.51}], "agreement": {"margin": 0.1, "all methods": {"on_each_member's_sign": {"agree": 6, "disagree": 0}, "on_each_pair's_order": {"agree": 12, "disagree": 1, "too_close_to_tell": 2}}, "r²SCAN+rVV10 against rev-vdW-DF2": {"on_each_member's_sign": {"agree": 6, "disagree": 0}, "on_each_pair's_order": {"agree": 13, "disagree": 0, "too_close_to_tell": 2}, "mean_difference": -0.132, "mean_absolute_difference_as_percent_of_the_mean_size": 10.0, "mean_absolute_difference_in_changes_between_members_as_percent_of_their_mean_size": 11.3}, "optB88-vdW against rev-vdW-DF2": {"on_each_member's_sign": {"agree": 6, "disagree": 0}, "on_each_pair's_order": {"agree": 13, "disagree": 0, "too_close_to_tell": 2}, "mean_difference": -0.412, "mean_absolute_difference_as_percent_of_the_mean_size": 31.1, "mean_absolute_difference_in_changes_between_members_as_percent_of_their_mean_size": 47.9}, "BEEF-vdW against rev-vdW-DF2": {"on_each_member's_sign": {"agree": 6, "disagree": 0}, "on_each_pair's_order": {"agree": 12, "disagree": 1, "too_close_to_tell": 2}, "mean_difference": 0.268, "mean_absolute_difference_as_percent_of_the_mean_size": 23.1, "mean_absolute_difference_in_changes_between_members_as_percent_of_their_mean_size": 49.4}}}, {"quantity": "the change of work function, in eV", "methods_and_checks": ["Plane-wave PAW DFT in VASP 6.6.1, at 0 K with no vibrations. rev-vdW-DF2 relaxed the structures, and r²SCAN+rVV10, optB88-vdW and BEEF-vdW are single points on those. These calculations missed our marks against measured monolayers, as their changes of work function are off by 69 to 87%, mostly too negative, and their energies are unchecked. A second, harder search of 55 random layers found a packing over 0.1 eV lower for 3 of them, by up to 0.3 eV (16%). It moved their changes of work function, which depend strongly on the packing, by about 0.14 eV (12%) on average, and by up to 1.6 eV."], "members": [{"member": "R = butyl", "rev-vdW-DF2": -1.29, "r²SCAN+rVV10": -1.3, "optB88-vdW": -1.3, "BEEF-vdW": -1.28}, {"member": "R = phenyl", "rev-vdW-DF2": -0.54, "r²SCAN+rVV10": -0.54, "optB88-vdW": -0.56, "BEEF-vdW": -0.53}, {"member": "R = octyl", "rev-vdW-DF2": -1.37, "r²SCAN+rVV10": -1.37, "optB88-vdW": -1.38, "BEEF-vdW": -1.37}, {"member": "R = 1H,1H,2H,2H-perfluorodecyl", "rev-vdW-DF2": -0.4, "r²SCAN+rVV10": -0.41, "optB88-vdW": -0.41, "BEEF-vdW": -0.38}, {"member": "R = dodecyl", "rev-vdW-DF2": -1.32, "r²SCAN+rVV10": -1.32, "optB88-vdW": -1.33, "BEEF-vdW": -1.32}, {"member": "R = octadecyl", "rev-vdW-DF2": -1.29, "r²SCAN+rVV10": -1.3, "optB88-vdW": -1.31, "BEEF-vdW": -1.29}], "agreement": {"margin": 0.3, "all methods": {"on_each_member's_sign": {"agree": 6, "disagree": 0}, "on_each_pair's_order": {"agree": 8, "disagree": 0, "too_close_to_tell": 7}}, "r²SCAN+rVV10 against rev-vdW-DF2": {"on_each_member's_sign": {"agree": 6, "disagree": 0}, "on_each_pair's_order": {"agree": 8, "disagree": 0, "too_close_to_tell": 7}, "mean_difference": -0.005, "mean_absolute_difference_as_percent_of_the_mean_size": 0.5, "mean_absolute_difference_in_changes_between_members_as_percent_of_their_mean_size": 1.3}, "optB88-vdW against rev-vdW-DF2": {"on_each_member's_sign": {"agree": 6, "disagree": 0}, "on_each_pair's_order": {"agree": 8, "disagree": 0, "too_close_to_tell": 7}, "mean_difference": -0.0133, "mean_absolute_difference_as_percent_of_the_mean_size": 1.3, "mean_absolute_difference_in_changes_between_members_as_percent_of_their_mean_size": 1.1}, "BEEF-vdW against rev-vdW-DF2": {"on_each_member's_sign": {"agree": 6, "disagree": 0}, "on_each_pair's_order": {"agree": 8, "disagree": 0, "too_close_to_tell": 7}, "mean_difference": 0.00667, "mean_absolute_difference_as_percent_of_the_mean_size": 0.6, "mean_absolute_difference_in_changes_between_members_as_percent_of_their_mean_size": 1.9}}}]}